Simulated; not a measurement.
{"title": "Diffusion of Be through Nb₂N, as an interstitial", "series": ["Be in conducting nitrides, between the sites", "Guests in Nb₂N, between the sites"], "method": "Plane-wave PAW DFT in our DFT code, in a neutral periodic cell of the ideal crystal, of fixed size, at 0 K, with no zero-point energy or spin–orbit coupling. The learned potential PET-OMat-S 1.0 proposed starting structures, and gives none of the values. r²SCAN relaxed them with quicker settings: a 2×2×2 k-mesh, a smearing of 0.2 eV, coarser grids, larger cores for a host's late metals, and plane waves that fade out around 390 eV. r²SCAN's energies are single points at those structures, on a 6×6×6 mesh (interpolated from a coarser one) with that cutoff at 510 eV and a search for lower electronic and magnetic states, and are extrapolated from a smearing of 0.1 eV to none. PBEsol, RPBE and optB86b-vdW gave single points on the coarse mesh, with spin only where r²SCAN has moments and with those structures stretched to each one's own lattice, and take r²SCAN's correction for the mesh.", "search": "The potential found 14 forms and tried 47 paths between them. r²SCAN then made 17 relaxations, screened the saddles that could matter by single points, and made 3 climbing-image elastic bands, from bent starts. No saddle's vibrations were calculated. The search lets the guest push out a host atom that stays near, but adds no other defect to the ideal crystal. This is diffusion through the perfect lattice, while in a real film grain boundaries are often much faster.", "definitions": "The migration barrier is the highest saddle of the lowest path found on which the guest can travel without end, over the defect's lowest form. The highest saddle over the guest's own element is the solution energy plus the barrier. The guest comes from hexagonal close-packed Be. A relaxation volume is by how much the defect would swell the crystal at a fixed shape (which the bulk modulus also assumes), and directions are on the conventional cell's three axes.", "known_errors": "Interstitials' barriers in compounds haven't been checked against measurements. In tests, a final mesh 1.6 times as dense moved 9 barriers by 0.01 eV on average (0.4% of their size, and 0.03 eV at most), and 21 vacancies' formation energies by 0.03 eV on average (1.4% of their size, and 0.13 eV at most). Cells of twice the size moved 14 barriers by 0.09 eV on average (3.0% of their size, and 0.39 eV at most), and 12 vacancies' formation energies by 0.07 eV on average (2.3% of their size, and 0.29 eV at most). VASP in our DFT code's place moved 7 barriers by 0.01 eV on average (0.3% of their size, and 0.02 eV at most), and 4 vacancies' formation energies by 0.01 eV on average (0.3% of their size, and 0.02 eV at most). The search can miss a lower path or form. Of 53 routes that a test searched again, twice as hard and with other potentials, 4 ended with a saddle or a resting form over 0.1 eV lower, and 2 with one that much higher, by up to 23% of the barrier. ", "host": {"name": "Nb₂N", "structure": "ε-Fe₂N type, a hexagonal metal with half its octahedral holes filled", "space_group": "P-31m (162)", "r²SCAN lattice constants, Å": [5.304, 5.304, 4.977], "r²SCAN bulk modulus, GPa": 270, "supercell": "108 sites, at least 11.72 Å from their images", "formation energy, eV per atom": {"r²SCAN": -1.05, "PBEsol": -1.07, "RPBE": -0.81, "optB86b-vdW": -1.05}, "r²SCAN mean Bader charges, e": {"Nb": 0.89, "N": -1.78}, "r²SCAN chemical potentials, in eV from the pure elements'": {"Nb-rich": {"Nb": 0.0, "N": -3.15}, "N-rich": {"Nb": -1.58, "N": 0.0}}}, "values": {"migration barrier, eV": {"r²SCAN": 2.11, "PBEsol": 2.05, "RPBE": 2.02, "optB86b-vdW": 1.98}, "solution energy, eV": {"r²SCAN": 1.98, "PBEsol": 2.04, "RPBE": 1.94, "optB86b-vdW": 1.96}, "highest saddle over the guest's own element, eV": {"r²SCAN": 4.1, "PBEsol": 4.09, "RPBE": 3.96, "optB86b-vdW": 3.94}, "directions": "That barrier is for travel within the (0 0 1) plane or any equivalent.", "migration barrier in all three dimensions, eV": {"r²SCAN": 3.0, "PBEsol": 3.03, "RPBE": 2.86, "optB86b-vdW": 2.93}, "agreement": "r²SCAN, PBEsol, RPBE and optB86b-vdW put the migration barrier from 1.98 to 2.11 eV, a spread of 6% of r²SCAN's value."}, "rates": {"about": "Each is log₁₀ of a rate in s⁻¹, as ν exp(−E/kT) with that functional's energy. ν is 11 THz, the frequency in a sine-shaped well of the limiting hop's r²SCAN height, length and mass. That leaves out the entropy and the number of equivalent hops, which can add two or more decades, and an error of 0.1 eV is 0.75 decades at 400 °C.", "one interstitial's passages over the highest saddle": {"100 °C": {"r²SCAN": -15.5, "PBEsol": -14.7, "RPBE": -14.2, "optB86b-vdW": -13.8}, "400 °C": {"r²SCAN": -2.8, "PBEsol": -2.3, "RPBE": -2.1, "optB86b-vdW": -1.8}, "800 °C": {"r²SCAN": 3.1, "PBEsol": 3.4, "RPBE": 3.6, "optB86b-vdW": 3.7}}}, "the lowest form, in r²SCAN": {"form": "The guest lies off the sites, 2.16 Å from the nearest.", "guest's nearest atoms' distances, Å": {"Nb": [2.25, 2.25, 2.25, 2.25, 2.25, 2.25], "N": [2.58, 2.58]}, "guest's Bader charge, e": 0.41, "guest's Bader volume, Å³": 5.4, "guest's moment, μB": 0.0, "relaxation volume, Å³": 7.8, "atoms around the guest (x y z from it, Å)": "Nb 0.96 -1.54 -1.32; Nb -0.96 -1.54 1.32; Nb 1.82 -0.06 1.32; Nb -1.82 -0.06 -1.32; Nb 0.85 1.61 -1.32; Nb -0.86 1.61 1.32; N 0.00 0.00 -2.58; N 0.00 0.00 2.58; N 2.66 -1.54 0.00; N -2.67 -1.54 0.00; N 0.00 3.08 0.00"}, "the highest saddle, in r²SCAN": {"on a hop in which": "the guest moves 3.06 Å", "guest's nearest atoms' distances, Å": {"Nb": [2.05, 2.05, 2.55, 2.55, 2.56, 2.56]}, "guest's Bader charge, e": 0.51, "guest's Bader volume, Å³": 5.8, "guest's moment, μB": 0.0, "relaxation volume, Å³": 8.5, "atoms around the guest (x y z from it, Å)": "Nb 0.61 -1.05 1.65; Nb -0.61 1.06 -1.65; Nb 2.13 -0.73 -1.21; Nb -0.43 -2.20 -1.21; Nb 0.43 2.21 1.21; Nb -2.13 0.74 1.21; N 1.35 -2.34 0.03; N -1.36 2.35 -0.03; N 1.32 0.80 -2.57; N -1.36 -0.75 -2.57; N 1.35 0.75 2.57; N -1.33 -0.79 2.57; Nb 3.07 0.75 1.25; Nb -2.18 -2.28 1.25; Nb 2.17 2.29 -1.25; Nb -3.07 -0.74 -1.25"}, "path": {"about": "Energies here are r²SCAN's with the quicker settings, over form A, which is the lowest with the final ones. These hops can be repeated without end, and each round advances the guest by 2.65 Å along [1 0 0] on average.", "forms": {"A": {"energy, eV": 0.0, "form": "The guest lies off the sites, 2.16 Å from the nearest."}}, "hops": [{"from": "A", "to": "A", "in which": "the guest moves 3.06 Å", "top, eV": 2.06}]}, "run_times": ["r²SCAN relaxation of the perfect supercell, in our DFT code (108 atoms): 61 s on 16 vCPUs (AMD EPYC).", "r²SCAN single points at the full cutoff, on the fine mesh with a search for lower electronic states, and on the coarse mesh, in our DFT code (108 atoms): 679 s on 16 vCPUs (AMD EPYC).", "single points in PBEsol, RPBE, optB86b-vdW, in our DFT code (108 atoms): 146 s on 8 vCPUs (AMD EPYC).", "relaxations of a reference crystal or molecule in each functional, in our DFT code, 8 runs (1 to 9 atoms): 6 to 87 s each on 8 vCPUs (AMD EPYC).", "a search for forms and paths with the learned potential PET-OMat-S 1.0, which only proposes structures, 2 runs (109 atoms): 572 to 1,054 s each on 8 vCPUs (AMD EPYC, Intel Xeon).", "a stretch of the search for the lowest path, which is many r²SCAN relaxations and elastic bands, in our DFT code (109 atoms): 158 s on one H100.", "r²SCAN single points at the full cutoff, on the fine mesh with a search for lower electronic states, and on the coarse mesh, in our DFT code, 4 runs (109 atoms): 32 to 44 s each on one H100.", "single points in PBEsol, RPBE, optB86b-vdW, in our DFT code (109 atoms): 23 s on one H100."]}